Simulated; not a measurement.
{"material": "Pmc2₁ ScAlN₂(010) [wurtzite (10-10)] on P6₃/mmc InSe(0001)", "family": "junctions of semiconductors and insulators", "design": {"substrate": "InSe", "film": "ScAlN2", "fit": 1}, "method": "One abrupt interface between two stoichiometric slabs in vacuum, at 0 K, with the film strained to the substrate. Indices are on the axes of each space group's standard setting. Each crystal was relaxed beforehand in r²SCAN+rVV10 in VASP. The learned potential PET-MAD ranked its faces and endings, and with D3 chose the arrangement, and but for magnetic metals and some other magnets set the film's thinning and inner displacements and each slab's far face, which DFT holds as they are. r²SCAN+rVV10 in our DFT code (PAW, 480 eV, dipole correction) relaxed up to 6 Å on each side of the interface, and the same atoms of each slab alone, for up to three pairs of endings. The values are those of the pair with the highest work of separation less the cost of its two cuts, which is the potential's less what the bare slabs gain in DFT. Band edges are those of the unstrained bulk crystals in HSE06, plus any spin–orbit shift from r²SCAN in VASP, lined up by the atoms' potentials in each slab's middle, and followed to the interface along any field there.", "check_against_measurements": {"summary": "The valence offsets were compared with published measurements on 103 pairs, whatever face was measured, and the conduction offsets on 40, many of them derived from measured gaps. They were 0.91 and 0.93 eV off (root mean square). Half of the valence offsets were within 0.38 eV, but 19 missed by over 1 eV, and the worst by 3.9 eV. Sorted afterwards, those with a face that is said to be made neutral by a partly filled plane, or with a warning of a field, did no better than predicting no change, and those with a gap of over 6 eV were about 1.2 eV off. The work and the dipole are unchecked. About a fifth of the library was added after this comparison: most of its magnets, ordered alloys and semimetals, every crystal of over 24 atoms, and those with Pr, Nd or a noble gas.", "properties": {"valence offset": {"bar": "missed, with a mean error in a change of 0.92 eV, against a bar of 0.35 and 1.76 for predicting no change", "least_change_taken_as_resolved": "0.95 eV"}, "conduction offset": {"bar": "missed, with a mean error in a change of 0.70 eV, against a bar of 0.35 and 1.42 for predicting no change", "least_change_taken_as_resolved": "0.95 eV"}}}, "warnings": ["Under this face, ScAlN₂'s ordered cell has planes with unlike shares of Sc and Al, where a random alloy's are alike. So its bare levels and the values belong to this ordering and ending, and needn't be the alloy's.", "ScAlN₂ is a small ordered cell, which stands for a crystal whose mixed atoms are usually disordered. Its gap and band edges may differ from a random one's by a few tenths of an eV.", "Nothing tests how far the two crystals would react in time, or whether this interface could be grown. Other faces, endings or oxygen contents can give very different values."], "caution": "Some of these results are doubtful; see the notes after them.", "substrate": {"formula": "InSe", "space_group": "P6_3/mmc", "lattice_lengths_A": [4.026, 4.026, 16.911], "face": "(0001)", "cells_in_the_ending": 1, "outer_planes_before_relaxing": "Se, In at 1.3 Å", "on_the_relaxed_bare_face": "each element's outermost atom lies at a depth of 0.0 Å for Se and 1.3 Å for In", "hse06_gap_eV": 1.12, "r2scan_rvv10_gap_without_spin_orbit_coupling_eV": 0.81, "spin_orbit_coupling_included": true, "bare_ionisation_energy_eV": 5.69, "bare_electron_affinity_eV": 4.57}, "film": {"formula": "ScAlN2", "space_group": "Pmc2_1", "lattice_lengths_A": [3.322, 5.916, 4.934], "face": "(010)", "cells_in_the_ending": 1, "outer_planes_before_relaxing": "ScN, AlN at 1.0 Å, AlN at 2.8 Å", "on_the_relaxed_bare_face": "each element's outermost atom lies at a depth of 0.0 Å for Sc, 0.0 Å for N and 0.8 Å for Al", "note": "The lattice lengths are the unstrained crystal's, and the bare levels the strained film's.", "hse06_gap_eV": 4.21, "r2scan_rvv10_gap_without_spin_orbit_coupling_eV": 3.37, "spin_orbit_coupling_included": false, "bare_ionisation_energy_eV": 4.71, "bare_electron_affinity_eV": 0.5}, "fit": "4 cells of ScAlN₂(010) on 5 of InSe(0001), with [100] along [1-100], in 70.2 Å² and 188 atoms; the film is strained by +5.0% and +2.0% in the plane and −3.4% along its normal", "values": {"valence_offset_eV": 0.39, "conduction_offset_eV": 3.48, "work_of_separation_J_per_m2": 0.58, "shortest_distance_across_A": 3.08, "interface_dipole_eV": -0.59, "alignment": "staggered (type II), with the lower conduction edge in InSe and the higher valence edge in ScAlN₂"}, "standard_errors": {"valence_offset_eV": 0.2, "conduction_offset_eV": 0.2, "interface_dipole_eV": 0.2}, "definitions": {"valence_offset_eV": "The film's valence edge less the substrate's.", "conduction_offset_eV": "The film's conduction edge less the substrate's.", "work_of_separation_J_per_m2": "The energy to part the interface into two relaxed slabs, with the film still strained.", "shortest_distance_across_A": "The shortest distance between an atom of the substrate and one of the film.", "interface_dipole_eV": "How far joining raises the film's levels against the substrate's, from where a common vacuum level puts them.", "standard_errors": "Rough allowances for tied endings, a field in a slab, charge in r²SCAN's bands or a semimetal's gap on the k-mesh. They aren't statistical, and leave out the method's own error."}, "search": ["the learned potential PET-MAD, with D3's dispersion, relaxed 32 placings, and has a work of separation of 0.65 J/m² for this one", "InSe ends, before relaxing and in one cell of its face, in Se, In at 1.3 Å", "ScAlN₂ ends, before relaxing and in one cell of its face, in ScN, AlN at 1.0 Å, AlN at 2.8 Å", "ScAlN₂'s indices are on its ordered cell's axes, and its (010) is the (10-10) face of its parent wurtzite"], "other_endings": [], "bonding": "shortest distance across 3.08 Å (Sc–Se, the film's atom first); contacts within 1.17 times their covalent radii and 0.7 Å of both atoms' shortest: Sc–Se 8.6 per nm² at 3.08–3.28 Å", "structure": {"cell_A": [[0.0, 6.973, 0.0], [-10.064, -3.486, 0.0], [0.0, 0.0, 60.48]], "symbols": "Se In In Se Se In In Se Se In In Se Se In In Se Se In In Se Se In In Se Se In In Se Se In In Se Se In In Se Se In In Se Se In In Se Se In In Se Se In In Se Se In In Se Se In In Se Sc N Al N N Al N Sc Sc N Al N N Al N Sc Sc N Al N N Al N Sc Sc N Al N N Al N Sc Sc N Al N N Al N Sc Sc N Al N N Al N Sc Sc N Al N N Al N Sc Sc N Al N N Al N Sc Sc N Al N N Al N Sc Sc N Al N N Al N Sc Sc N Al N N Al N Sc Sc N Al N N Al N Sc Sc N Al N N Al N Sc Sc N Al N N Al N Sc Sc N Al N N Al N Sc Sc N Al N N Al N Sc", "substrate_atoms": 60, "positions_from_the_learned_potential_A": [[-8.04, 2.33, 7.51], [-6.03, 1.17, 8.78], [-6.04, 1.16, 11.58], [-8.05, 2.32, 12.85], [-6.04, 1.16, 15.98], [-8.05, 2.32, 17.25], [-8.05, 2.32, 20.04], [-6.04, 1.16, 21.3], [-8.05, 2.32, 24.43], [-6.04, 1.16, 25.69], [-6.08, 1.15, 28.48], [-8.1, 2.29, 29.8], [-4.02, 2.33, 7.51], [-2.01, 1.17, 8.78], [-2.01, 1.16, 11.58], [-4.03, 2.32, 12.85], [-2.01, 1.16, 15.98], [-4.03, 2.32, 17.25], [-4.03, 2.32, 20.04], [-2.01, 1.16, 21.3], [-4.03, 2.32, 24.43], [-2.02, 1.18, 25.72], [-2.03, 1.12, 28.56], [-4.09, 2.31, 29.82], [-6.03, -1.16, 7.51], [-4.02, 4.66, 8.78], [-4.03, 4.65, 11.58], [-6.04, -1.16, 12.85], [-4.03, 4.65, 15.98], [-6.04, -1.16, 17.25], [-6.04, -1.16, 20.04], [-4.03, 4.65, 21.3], [-6.04, -1.16, 24.43], [-4.02, 4.64, 25.67], [-3.96, 4.63, 28.44], [-5.93, -1.18, 29.77], [-10.06, -1.16, 7.51], [-8.05, -2.32, 8.78], [-8.05, -2.32, 11.58], [0.0, 2.32, 12.85], [-8.05, -2.32, 15.98], [0.0, 2.32, 17.25], [0.0, 2.32, 20.04], [-8.05, -2.32, 21.3], [0.0, 2.32, 24.43], [-8.05, -2.32, 25.71], [-7.99, -2.37, 28.53], [-10.03, -1.18, 29.8], [-2.01, 5.82, 7.51], [-10.06, 1.17, 8.78], [0.0, 4.65, 11.58], [-2.01, 5.81, 12.85], [0.0, 4.65, 15.98], [-2.01, 5.81, 17.25], [-2.01, 5.81, 20.04], [0.0, 4.65, 21.3], [-2.01, 5.81, 24.43], [-0.0, 4.64, 25.66], [-0.0, 4.65, 28.42], [-1.98, 5.76, 29.8], [-7.55, 0.51, 52.97], [-4.55, 0.51, 52.95], [-5.01, -1.23, 52.22], [-6.93, -1.23, 52.1], [-4.42, -1.23, 50.41], [-2.55, 5.74, 50.32], [-7.15, 0.51, 49.5], [-4.97, 0.52, 49.47], [-7.49, 0.51, 47.4], [-4.64, 0.52, 47.36], [-5.06, -1.24, 46.51], [-6.95, -1.23, 46.41], [-4.43, -1.23, 44.75], [-2.55, 5.74, 44.65], [-7.16, 0.51, 43.79], [-4.98, 0.51, 43.76], [-7.49, 0.51, 41.69], [-4.64, 0.52, 41.65], [-5.06, -1.24, 40.8], [-6.95, -1.23, 40.7], [-4.43, -1.23, 39.04], [-2.55, 5.74, 38.94], [-7.16, 0.51, 38.08], [-4.98, 0.51, 38.05], [-7.49, 0.51, 35.98], [-4.64, 0.51, 35.95], [-5.06, -1.23, 35.09], [-6.93, -1.23, 35.05], [-4.41, -1.23, 33.31], [-2.48, 5.74, 33.24], [-7.02, 0.52, 32.55], [-5.0, 0.52, 32.37], [-2.52, 0.51, 52.97], [-9.58, -2.97, 52.95], [-10.04, 2.26, 52.22], [-1.9, 5.74, 52.1], [-9.45, 2.26, 50.41], [-7.58, 2.26, 50.32], [-2.12, 0.51, 49.5], [-10.0, -2.97, 49.47], [-2.46, 0.51, 47.4], [-9.68, -2.97, 47.36], [-0.03, 5.74, 46.51], [-1.91, 5.74, 46.41], [-9.46, 2.25, 44.75], [-7.58, 2.25, 44.65], [-2.13, 0.51, 43.79], [-10.01, -2.97, 43.76], [-2.46, 0.51, 41.69], [-9.68, -2.97, 41.65], [-0.03, 5.74, 40.8], [-1.91, 5.74, 40.7], [-9.46, 2.25, 39.04], [-7.58, 2.25, 38.94], [-2.13, 0.51, 38.08], [-10.01, -2.97, 38.05], [-2.46, 0.51, 35.98], [-9.67, -2.98, 35.95], [-0.03, 5.75, 35.09], [-1.91, 5.75, 35.05], [-9.45, 2.26, 33.31], [-7.52, 2.26, 33.24], [-1.99, 0.52, 32.56], [-10.03, -2.95, 32.38], [-7.55, 4.0, 52.97], [-4.55, 4.0, 52.95], [-5.01, 2.26, 52.22], [-6.93, 2.26, 52.1], [-4.42, 2.26, 50.41], [-2.55, 2.26, 50.32], [-7.15, 4.0, 49.5], [-4.97, 4.0, 49.47], [-7.49, 4.0, 47.4], [-4.64, 4.0, 47.36], [-5.06, 2.25, 46.51], [-6.95, 2.26, 46.41], [-4.43, 2.25, 44.75], [-2.55, 2.25, 44.65], [-7.16, 4.0, 43.79], [-4.98, 4.0, 43.76], [-7.49, 4.0, 41.69], [-4.64, 4.0, 41.65], [-5.06, 2.25, 40.8], [-6.95, 2.26, 40.7], [-4.43, 2.25, 39.04], [-2.55, 2.25, 38.94], [-7.16, 4.0, 38.08], [-4.98, 4.0, 38.05], [-7.49, 4.0, 35.98], [-4.64, 4.0, 35.95], [-5.07, 2.26, 35.1], [-6.95, 2.26, 35.05], [-4.41, 2.26, 33.34], [-2.49, 2.26, 33.26], [-7.02, 4.0, 32.54], [-5.0, 3.99, 32.37], [-2.52, 4.0, 52.97], [-9.58, 0.51, 52.95], [-10.04, -1.23, 52.22], [-1.9, 2.26, 52.1], [-9.45, -1.23, 50.41], [-7.58, -1.23, 50.32], [-2.12, 4.0, 49.5], [-10.0, 0.52, 49.47], [-2.46, 4.0, 47.4], [-9.68, 0.52, 47.36], [-0.03, 2.25, 46.51], [-1.91, 2.26, 46.41], [-9.46, -1.23, 44.75], [-7.58, -1.23, 44.65], [-2.13, 4.0, 43.79], [-10.01, 0.51, 43.76], [-2.46, 4.0, 41.69], [-9.68, 0.52, 41.65], [-0.03, 2.25, 40.8], [-1.91, 2.26, 40.7], [-9.46, -1.23, 39.04], [-7.58, -1.23, 38.94], [-2.13, 4.0, 38.08], [-10.01, 0.51, 38.05], [-2.46, 4.0, 35.98], [-9.67, 0.52, 35.95], [-0.03, 2.26, 35.11], [-1.91, 2.26, 35.06], [-9.43, -1.23, 33.35], [-7.51, -1.23, 33.25], [-1.99, 3.99, 32.56], [-10.03, 0.49, 32.38]], "relaxed_positions_A": [[-8.04, 2.33, 7.51], [-6.03, 1.17, 8.78], [-6.04, 1.16, 11.58], [-8.05, 2.32, 12.85], [-6.04, 1.16, 15.98], [-8.05, 2.32, 17.25], [-8.05, 2.32, 20.04], [-6.04, 1.16, 21.3], [-8.05, 2.32, 24.43], [-6.05, 1.17, 25.69], [-6.09, 1.15, 28.49], [-8.1, 2.29, 29.84], [-4.02, 2.33, 7.51], [-2.01, 1.17, 8.78], [-2.01, 1.16, 11.58], [-4.03, 2.32, 12.85], [-2.01, 1.16, 15.98], [-4.03, 2.32, 17.25], [-4.03, 2.32, 20.04], [-2.01, 1.16, 21.3], [-4.03, 2.32, 24.43], [-2.02, 1.18, 25.74], [-2.04, 1.09, 28.58], [-4.09, 2.32, 29.8], [-6.03, -1.16, 7.51], [-4.02, 4.66, 8.78], [-4.03, 4.65, 11.58], [-6.04, -1.16, 12.85], [-4.03, 4.65, 15.98], [-6.04, -1.16, 17.25], [-6.04, -1.16, 20.04], [-4.03, 4.65, 21.3], [-6.04, -1.16, 24.43], [-4.02, 4.64, 25.67], [-3.95, 4.65, 28.45], [-5.95, -1.18, 29.78], [-10.06, -1.16, 7.51], [-8.05, -2.32, 8.78], [-8.05, -2.32, 11.58], [0.0, 2.32, 12.85], [-8.05, -2.32, 15.98], [0.0, 2.32, 17.25], [0.0, 2.32, 20.04], [-8.05, -2.32, 21.3], [0.0, 2.32, 24.43], [-8.05, -2.32, 25.72], [-8.0, -2.38, 28.54], [-10.04, -1.16, 29.77], [-2.01, 5.82, 7.51], [-10.06, 1.17, 8.78], [0.0, 4.65, 11.58], [-2.01, 5.81, 12.85], [0.0, 4.65, 15.98], [-2.01, 5.81, 17.25], [-2.01, 5.81, 20.04], [0.0, 4.65, 21.3], [-2.01, 5.81, 24.43], [-0.0, 4.64, 25.67], [-0.02, 4.69, 28.44], [-1.99, 5.76, 29.87], [-7.53, 0.51, 52.94], [-4.53, 0.51, 52.93], [-5.0, -1.23, 52.2], [-6.92, -1.23, 52.08], [-4.4, -1.23, 50.39], [-2.53, 5.74, 50.3], [-7.14, 0.51, 49.48], [-4.96, 0.51, 49.44], [-7.47, 0.51, 47.38], [-4.63, 0.51, 47.34], [-5.05, -1.24, 46.49], [-6.93, -1.23, 46.39], [-4.41, -1.23, 44.73], [-2.53, 5.74, 44.63], [-7.14, 0.51, 43.77], [-4.96, 0.51, 43.74], [-7.47, 0.51, 41.67], [-4.63, 0.51, 41.63], [-5.05, -1.24, 40.78], [-6.93, -1.23, 40.68], [-4.41, -1.23, 39.02], [-2.53, 5.74, 38.92], [-7.14, 0.51, 38.06], [-4.96, 0.51, 38.03], [-7.48, 0.51, 35.97], [-4.62, 0.51, 35.92], [-5.05, -1.23, 35.08], [-6.93, -1.23, 35.01], [-4.42, -1.23, 33.28], [-2.5, 5.74, 33.22], [-7.05, 0.51, 32.49], [-5.01, 0.51, 32.36], [-2.5, 0.51, 52.94], [-9.56, -2.98, 52.93], [-10.03, 2.25, 52.2], [-1.88, 5.74, 52.08], [-9.44, 2.26, 50.39], [-7.56, 2.26, 50.3], [-2.11, 0.51, 49.48], [-9.99, -2.97, 49.44], [-2.44, 0.51, 47.38], [-9.66, -2.97, 47.34], [-0.01, 5.73, 46.49], [-1.9, 5.74, 46.39], [-9.44, 2.25, 44.73], [-7.56, 2.25, 44.63], [-2.11, 0.51, 43.77], [-9.99, -2.98, 43.74], [-2.44, 0.51, 41.67], [-9.66, -2.97, 41.63], [-0.01, 5.73, 40.78], [-1.9, 5.74, 40.68], [-9.44, 2.25, 39.02], [-7.56, 2.25, 38.92], [-2.11, 0.51, 38.06], [-9.99, -2.98, 38.03], [-2.45, 0.51, 35.97], [-9.65, -2.98, 35.92], [-0.03, 5.74, 35.08], [-1.91, 5.74, 35.01], [-9.46, 2.25, 33.28], [-7.54, 2.25, 33.22], [-2.0, 0.51, 32.49], [-10.02, -2.96, 32.37], [-7.53, 4.0, 52.94], [-4.53, 4.0, 52.93], [-5.0, 2.25, 52.2], [-6.92, 2.25, 52.08], [-4.4, 2.26, 50.39], [-2.53, 2.26, 50.3], [-7.14, 4.0, 49.48], [-4.96, 4.0, 49.44], [-7.47, 4.0, 47.38], [-4.63, 4.0, 47.34], [-5.05, 2.25, 46.49], [-6.93, 2.25, 46.39], [-4.41, 2.25, 44.73], [-2.53, 2.25, 44.63], [-7.14, 4.0, 43.77], [-4.96, 4.0, 43.74], [-7.47, 4.0, 41.67], [-4.63, 4.0, 41.63], [-5.05, 2.25, 40.78], [-6.93, 2.25, 40.68], [-4.41, 2.25, 39.02], [-2.53, 2.25, 38.92], [-7.14, 4.0, 38.06], [-4.96, 4.0, 38.03], [-7.48, 4.0, 35.97], [-4.62, 4.0, 35.92], [-5.06, 2.25, 35.09], [-6.94, 2.25, 35.01], [-4.42, 2.25, 33.3], [-2.5, 2.25, 33.22], [-7.04, 3.99, 32.48], [-5.0, 3.99, 32.36], [-2.5, 4.0, 52.94], [-9.56, 0.51, 52.93], [-10.03, -1.23, 52.2], [-1.88, 2.25, 52.08], [-9.44, -1.23, 50.39], [-7.56, -1.23, 50.3], [-2.11, 4.0, 49.48], [-9.99, 0.51, 49.44], [-2.44, 4.0, 47.38], [-9.66, 0.51, 47.34], [-0.01, 2.25, 46.49], [-1.9, 2.25, 46.39], [-9.44, -1.23, 44.73], [-7.56, -1.24, 44.63], [-2.11, 4.0, 43.77], [-9.99, 0.51, 43.74], [-2.44, 4.0, 41.67], [-9.66, 0.51, 41.63], [-0.01, 2.25, 40.78], [-1.9, 2.25, 40.68], [-9.44, -1.23, 39.02], [-7.56, -1.24, 38.92], [-2.11, 4.0, 38.06], [-9.99, 0.51, 38.03], [-2.45, 4.0, 35.97], [-9.65, 0.51, 35.92], [-0.03, 2.25, 35.09], [-1.91, 2.25, 35.01], [-9.44, -1.24, 33.32], [-7.52, -1.23, 33.22], [-2.0, 3.99, 32.49], [-10.02, 0.49, 32.37]], "largest_force_eV_per_A": 0.025}, "notes_on_the_results": {"warnings": ["In r²SCAN's narrower gaps the two crystals' bands overlap, so charge that passes between them may make the offsets too small."]}, "run_times": ["structure search with the learned potential PET-MAD and D3 (188 atoms): 404 s on 16 vCPUs (AMD EPYC).", "r²SCAN+rVV10 potentials and edges of a bulk crystal in our DFT code, 2 runs (8 atoms): 4 to 8 s each on 16 vCPUs (AMD EPYC, Intel Xeon).", "HSE06 band edges of a bulk crystal in our DFT code, 2 runs (8 atoms): 5 to 14 s each on 16 vCPUs (AMD EPYC, Intel Xeon).", "r²SCAN+rVV10 relaxation of a slab in our DFT code, 3 runs (60 to 188 atoms): 55 to 1,291 s each on 16 vCPUs (Intel Xeon).", "r²SCAN+rVV10 single point of a slab in our DFT code, 3 runs (60 to 188 atoms): 56 to 743 s each on 16 vCPUs (Intel Xeon)."]}